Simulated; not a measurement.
{"series": "Re clusters on a free monolayer of MoS₂, with one top S in 16 missing", "what_changes": "the number of atoms", "about": "These values are gathered from the members' own records, and the series may have further members that aren't given here. A pair of members is compared in the methods that have both. The methods disagree on it if two put it in opposite orders, each by more than any stated margin, and it's otherwise too close to tell if one is within that margin. Signs are counted likewise. A percentage is null where the mean size is within the margin. Agreement between methods doesn't show that they're right.", "quantities": [{"quantity": "binding of the last atom, against a lone adatom, in eV", "methods_and_checks": ["Slab DFT in our DFT code, on the lowest flat and heaped clusters that a search with learned potentials and DFT found. Each semilocal method relaxed those, and any hybrid's or VASP's values are single points. A positive binding is a gain. One that breaks or much stretches a bond of the slab counts as reacted, and is used only where no other was found, or where most clusters react. A cluster is heaped if an atom sits on top of others, or stands over 1.2 Å above one and clearly further from the slab, so an upright one counts. Any other is called flat, and can be tilted, puckered or even three-dimensional. Either may be a saddle. This method missed our own marks against measurements. In r²SCAN+rVV10, dimers' binding on metals had a median error of 47% (0.09 eV; always guessing the measured median gives 34%), too strong in 6 of 14, with the right sign in 10 of 11 changes over 0.1 eV. Lone atoms' binding, nearly all on metals, had a median error of 26% (0.53 eV; always guessing the measured median gives 15%), too strong in 21 of 26, with the right sign in 48 of 62 changes over 0.1 eV. Whether the flat cluster of six is the lower gave the observed wetting in 50 of 59 pairs, and wrongly said 'wets' in 9 and 'does not wet' in 0, while guessing that metals alone are wetted gets 50. No nitride, silica or passivated face was among these. The search can miss a form's lowest cluster, and the slab, its mesh or a sheet's cell can be too small. A search of twice the effort from another seed, on 25 random pairs whose surface mostly stays intact, ended over 0.1 eV lower for 8 of 129 structures and as much higher for 1 (by at most 1.2 eV, or 11% of that one's binding against free atoms). It found 6 forms that the first hadn't, and missed 3. With a denser mesh (and a metal one layer thicker) or a wider sheet, the binding per atom of 12 clusters of four against free atoms moved by at most 0.09 eV (2%). Heaped less flat moved by at most 0.11 eV (10% of its mean size), but for one case whose new search missed the lowest heap, by 2.0 eV."], "members": [{"member": "2 atoms", "note": "The lone adatom sits in the cell's one vacancy, so a binding against lone adatoms or smaller clusters sets one cluster on one vacancy against parts that each have their own. It's far weaker than the binding of an atom that arrives over the perfect sheet, and a negative value doesn't mean that the atoms repel. Its flat form's atoms differ in height by 1.0 Å, so that form isn't a level layer. A reacted structure lies 0.7 eV lower in r²SCAN+rVV10. Its own record lists doubts.", "r²SCAN+rVV10": -0.28, "PBEsol": 0.67, "rev-vdW-DF2": 0.43, "HSE06+D3(BJ)": -1.26}, {"member": "3 atoms", "note": "The lone adatom sits in the cell's one vacancy, so a binding against lone adatoms or smaller clusters sets one cluster on one vacancy against parts that each have their own. It's far weaker than the binding of an atom that arrives over the perfect sheet, and a negative value doesn't mean that the atoms repel. Its flat form's atoms differ in height by 1.2 Å, so that form isn't a level layer. A reacted structure lies 1.8 eV lower in r²SCAN+rVV10. Its own record lists doubts.", "r²SCAN+rVV10": 0.27, "PBEsol": 0.69, "rev-vdW-DF2": 0.55}, {"member": "4 atoms", "note": "The lone adatom sits in the cell's one vacancy, so a binding against lone adatoms or smaller clusters sets one cluster on one vacancy against parts that each have their own. It's far weaker than the binding of an atom that arrives over the perfect sheet, and a negative value doesn't mean that the atoms repel. Its flat form's atoms differ in height by 1.5 Å, so that form isn't a level layer. A reacted structure lies 0.9 eV lower in r²SCAN+rVV10. Its own record lists doubts.", "r²SCAN+rVV10": 1.9, "PBEsol": 2.63, "rev-vdW-DF2": 2.56}, {"member": "5 atoms", "note": "The lone adatom sits in the cell's one vacancy, so a binding against lone adatoms or smaller clusters sets one cluster on one vacancy against parts that each have their own. It's far weaker than the binding of an atom that arrives over the perfect sheet, and a negative value doesn't mean that the atoms repel. Its flat form's atoms differ in height by 1.7 Å, so that form isn't a level layer. A reacted structure lies 1.6 eV lower in r²SCAN+rVV10. Its own record lists doubts.", "r²SCAN+rVV10": 0.23, "PBEsol": 0.79, "rev-vdW-DF2": 0.6}, {"member": "6 atoms", "note": "The lone adatom sits in the cell's one vacancy, so a binding against lone adatoms or smaller clusters sets one cluster on one vacancy against parts that each have their own. It's far weaker than the binding of an atom that arrives over the perfect sheet, and a negative value doesn't mean that the atoms repel. Its flat form's atoms differ in height by 1.7 Å, so that form isn't a level layer. Its own record lists doubts.", "r²SCAN+rVV10": 1.62, "PBEsol": 2.04, "rev-vdW-DF2": 2.01}], "agreement": {"margin": 0.05, "all methods": {"on_each_member's_sign": {"agree": 4, "disagree": 1}, "on_each_pair's_order": {"agree": 8, "disagree": 0, "too_close_to_tell": 2}}, "PBEsol against r²SCAN+rVV10": {"on_each_member's_sign": {"agree": 4, "disagree": 1}, "on_each_pair's_order": {"agree": 8, "disagree": 0, "too_close_to_tell": 2}, "mean_difference": 0.616, "mean_absolute_difference_as_percent_of_the_mean_size": 71.6, "mean_absolute_difference_in_changes_between_members_as_percent_of_their_mean_size": 23.8}, "rev-vdW-DF2 against r²SCAN+rVV10": {"on_each_member's_sign": {"agree": 4, "disagree": 1}, "on_each_pair's_order": {"agree": 9, "disagree": 0, "too_close_to_tell": 1}, "mean_difference": 0.482, "mean_absolute_difference_as_percent_of_the_mean_size": 56.0, "mean_absolute_difference_in_changes_between_members_as_percent_of_their_mean_size": 20.0}}}, {"quantity": "energy per atom over the bulk metal, in eV", "methods_and_checks": ["Slab DFT in our DFT code, on the lowest flat and heaped clusters that a search with learned potentials and DFT found. Each semilocal method relaxed those, and any hybrid's or VASP's values are single points. A positive binding is a gain. One that breaks or much stretches a bond of the slab counts as reacted, and is used only where no other was found, or where most clusters react. A cluster is heaped if an atom sits on top of others, or stands over 1.2 Å above one and clearly further from the slab, so an upright one counts. Any other is called flat, and can be tilted, puckered or even three-dimensional. Either may be a saddle. This method missed our own marks against measurements. In r²SCAN+rVV10, dimers' binding on metals had a median error of 47% (0.09 eV; always guessing the measured median gives 34%), too strong in 6 of 14, with the right sign in 10 of 11 changes over 0.1 eV. Lone atoms' binding, nearly all on metals, had a median error of 26% (0.53 eV; always guessing the measured median gives 15%), too strong in 21 of 26, with the right sign in 48 of 62 changes over 0.1 eV. Whether the flat cluster of six is the lower gave the observed wetting in 50 of 59 pairs, and wrongly said 'wets' in 9 and 'does not wet' in 0, while guessing that metals alone are wetted gets 50. No nitride, silica or passivated face was among these. The search can miss a form's lowest cluster, and the slab, its mesh or a sheet's cell can be too small. A search of twice the effort from another seed, on 25 random pairs whose surface mostly stays intact, ended over 0.1 eV lower for 8 of 129 structures and as much higher for 1 (by at most 1.2 eV, or 11% of that one's binding against free atoms). It found 6 forms that the first hadn't, and missed 3. With a denser mesh (and a metal one layer thicker) or a wider sheet, the binding per atom of 12 clusters of four against free atoms moved by at most 0.09 eV (2%). Heaped less flat moved by at most 0.11 eV (10% of its mean size), but for one case whose new search missed the lowest heap, by 2.0 eV."], "members": [{"member": "2 atoms", "note": "Its flat form's atoms differ in height by 1.0 Å, so that form isn't a level layer. A reacted structure lies 0.7 eV lower in r²SCAN+rVV10. Its own record lists doubts.", "r²SCAN+rVV10": 3.38, "PBEsol": 3.32, "rev-vdW-DF2": 3.26}, {"member": "3 atoms", "note": "Its flat form's atoms differ in height by 1.2 Å, so that form isn't a level layer. A reacted structure lies 1.8 eV lower in r²SCAN+rVV10. Its own record lists doubts.", "r²SCAN+rVV10": 3.25, "PBEsol": 3.2, "rev-vdW-DF2": 3.15}, {"member": "4 atoms", "note": "Its flat form's atoms differ in height by 1.5 Å, so that form isn't a level layer. A reacted structure lies 0.9 eV lower in r²SCAN+rVV10. Its own record lists doubts.", "r²SCAN+rVV10": 2.77, "PBEsol": 2.66, "rev-vdW-DF2": 2.59}, {"member": "5 atoms", "note": "Its flat form's atoms differ in height by 1.7 Å, so that form isn't a level layer. A reacted structure lies 1.6 eV lower in r²SCAN+rVV10. Its own record lists doubts.", "r²SCAN+rVV10": 2.82, "PBEsol": 2.7, "rev-vdW-DF2": 2.65}, {"member": "6 atoms", "note": "Its flat form's atoms differ in height by 1.7 Å, so that form isn't a level layer. Its own record lists doubts.", "r²SCAN+rVV10": 2.62, "PBEsol": 2.52, "rev-vdW-DF2": 2.45}], "agreement": {"margin": 0.04, "all methods": {"on_each_member's_sign": {"agree": 5, "disagree": 0}, "on_each_pair's_order": {"agree": 9, "disagree": 0, "too_close_to_tell": 1}}, "PBEsol against r²SCAN+rVV10": {"on_each_member's_sign": {"agree": 5, "disagree": 0}, "on_each_pair's_order": {"agree": 9, "disagree": 0, "too_close_to_tell": 1}, "mean_difference": -0.088, "mean_absolute_difference_as_percent_of_the_mean_size": 3.0, "mean_absolute_difference_in_changes_between_members_as_percent_of_their_mean_size": 9.5}, "rev-vdW-DF2 against r²SCAN+rVV10": {"on_each_member's_sign": {"agree": 5, "disagree": 0}, "on_each_pair's_order": {"agree": 10, "disagree": 0}, "mean_difference": -0.148, "mean_absolute_difference_as_percent_of_the_mean_size": 5.0, "mean_absolute_difference_in_changes_between_members_as_percent_of_their_mean_size": 10.5}}}, {"quantity": "heaped less flat, for the whole cluster (positive if flat is lower), in eV", "methods_and_checks": ["Slab DFT in our DFT code, on the lowest flat and heaped clusters that a search with learned potentials and DFT found. Each semilocal method relaxed those, and any hybrid's or VASP's values are single points. A positive binding is a gain. One that breaks or much stretches a bond of the slab counts as reacted, and is used only where no other was found, or where most clusters react. A cluster is heaped if an atom sits on top of others, or stands over 1.2 Å above one and clearly further from the slab, so an upright one counts. Any other is called flat, and can be tilted, puckered or even three-dimensional. Either may be a saddle. This method missed our own marks against measurements. In r²SCAN+rVV10, dimers' binding on metals had a median error of 47% (0.09 eV; always guessing the measured median gives 34%), too strong in 6 of 14, with the right sign in 10 of 11 changes over 0.1 eV. Lone atoms' binding, nearly all on metals, had a median error of 26% (0.53 eV; always guessing the measured median gives 15%), too strong in 21 of 26, with the right sign in 48 of 62 changes over 0.1 eV. Whether the flat cluster of six is the lower gave the observed wetting in 50 of 59 pairs, and wrongly said 'wets' in 9 and 'does not wet' in 0, while guessing that metals alone are wetted gets 50. No nitride, silica or passivated face was among these. The search can miss a form's lowest cluster, and the slab, its mesh or a sheet's cell can be too small. A search of twice the effort from another seed, on 25 random pairs whose surface mostly stays intact, ended over 0.1 eV lower for 8 of 129 structures and as much higher for 1 (by at most 1.2 eV, or 11% of that one's binding against free atoms). It found 6 forms that the first hadn't, and missed 3. With a denser mesh (and a metal one layer thicker) or a wider sheet, the binding per atom of 12 clusters of four against free atoms moved by at most 0.09 eV (2%). Heaped less flat moved by at most 0.11 eV (10% of its mean size), but for one case whose new search missed the lowest heap, by 2.0 eV."], "members": [{"member": "3 atoms", "note": "Its flat form's atoms differ in height by 1.2 Å, so that form isn't a level layer. A reacted structure lies 1.8 eV lower in r²SCAN+rVV10. Its own record lists doubts.", "r²SCAN+rVV10": 0.3, "PBEsol": 0.36, "rev-vdW-DF2": 0.09}, {"member": "4 atoms", "note": "Its flat form's atoms differ in height by 1.5 Å, so that form isn't a level layer. A reacted structure lies 0.9 eV lower in r²SCAN+rVV10. Its own record lists doubts.", "r²SCAN+rVV10": -1.53, "PBEsol": -1.85, "rev-vdW-DF2": -1.74, "HSE06+D3(BJ)": -1.48}, {"member": "5 atoms", "note": "Its flat form's atoms differ in height by 1.7 Å, so that form isn't a level layer. A reacted structure lies 1.6 eV lower in r²SCAN+rVV10. Its own record lists doubts.", "r²SCAN+rVV10": -1.98, "PBEsol": -2.21, "rev-vdW-DF2": -2.04}, {"member": "6 atoms", "note": "Its flat form's atoms differ in height by 1.7 Å, so that form isn't a level layer. Its own record lists doubts.", "r²SCAN+rVV10": -1.69, "PBEsol": -1.83, "rev-vdW-DF2": -1.68, "HSE06+D3(BJ)": -1.11}], "agreement": {"margin": 0.05, "all methods": {"on_each_member's_sign": {"agree": 4, "disagree": 0}, "on_each_pair's_order": {"agree": 5, "disagree": 1}}, "PBEsol against r²SCAN+rVV10": {"on_each_member's_sign": {"agree": 4, "disagree": 0}, "on_each_pair's_order": {"agree": 5, "disagree": 0, "too_close_to_tell": 1}, "mean_difference": -0.158, "mean_absolute_difference_as_percent_of_the_mean_size": 13.6, "mean_absolute_difference_in_changes_between_members_as_percent_of_their_mean_size": 17.6}, "rev-vdW-DF2 against r²SCAN+rVV10": {"on_each_member's_sign": {"agree": 4, "disagree": 0}, "on_each_pair's_order": {"agree": 5, "disagree": 1}, "mean_difference": -0.117, "mean_absolute_difference_as_percent_of_the_mean_size": 8.9, "mean_absolute_difference_in_changes_between_members_as_percent_of_their_mean_size": 11.6}, "HSE06+D3(BJ) against r²SCAN+rVV10": {"on_each_member's_sign": {"agree": 2, "disagree": 0}, "on_each_pair's_order": {"agree": 0, "disagree": 1}, "mean_difference": 0.315, "mean_absolute_difference_as_percent_of_the_mean_size": 19.6, "mean_absolute_difference_in_changes_between_members_as_percent_of_their_mean_size": 331.3}}}]}